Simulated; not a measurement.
{"formula": "LaNi2In3", "space_group": "P6/mmm", "property": "orbital make-up of the electronic states", "method": {"name": "r²SCAN, with Löwdin's projections of the states", "program": "our DFT code", "known_error": "In our tests on 61 crystals, our DFT code and VASP agreed within 0.05 eV on a centre and 1 point on a share nine times in ten, but another choice of orbitals often changes a share by 10 to 60% of itself, and typically moves a centre by 0.1 eV, or by 0.3 for an early metal's d and 0.7 for a metal's p."}, "notes": ["Our DFT code projects the states on free atoms' orbitals, made orthogonal by Löwdin's method, and our own script averages over energy, so counts and shares are approximate.", "A shell's centre is the mean energy of the middle 80% of its filled states, over all its element's atoms, and its marks are the means around their 10% and 90% points. Its count includes its share of the bonds, so a formally empty shell has one too.", "Energies are from the Fermi level, and states are counted down to −12 eV, or −17 for La 5d, In 5s and In 5p. A shell may have gaps between its marks, so its centre is a mean and needn't be a level. Weight in a distant band can pull a mark far out, and the centre too.", "Densities of states are of both spins, and are converged to about 5%, except beside narrow peaks and in dips. Those at the Fermi level are averaged over about 0.1 eV, so beside a steep edge they take in its tail.", "The rest of the states lies in shells that aren't named, such as most elements' outer s, or in no orbital, as between the atoms. Most metals' empty p shells aren't projected on, so their neighbours' counts and shares take in part of that weight.", "The d shell of La is wide enough to take in part of the neighbours' states, so its weight in the filled states and at the Fermi level can be too high.", "The f shell of La is empty in the free atom, so its count is mixed in from other states, and its weight in the filled states and at the Fermi level depends much on the projection.", "These states are calculated without spin–orbit coupling, which would split In 5p."], "structure": {"cell": {"a": 9.787, "c": 4.393}, "sites": [["La", "1a", 0, 0, 0], ["La", "2d", "1/3", "2/3", 0.5], ["Ni", "6l", 0.1819, 0.3638, 0], ["In", "3f", 0.5, 0, 0], ["In", "6k", 0.2923, 0, 0.5]], "relaxed_in": "r²SCAN", "starting_structure": "a guess, made by putting other elements into a known structure and scaling its cell"}, "values": {"filled_shells": {"La 5d": {"electrons_per_atom": 2.2, "centre_eV": -2.28, "lower_mark_eV": -6.5, "upper_mark_eV": -0.3}, "La 4f": {"electrons_per_atom": 0.2, "centre_eV": -1.62, "lower_mark_eV": -3.9, "upper_mark_eV": -0.3}, "Ni 3d": {"electrons_per_atom": 8.9, "centre_eV": -1.69, "lower_mark_eV": -2.6, "upper_mark_eV": -0.9}, "In 5s": {"electrons_per_atom": 1.0, "centre_eV": -6.39, "lower_mark_eV": -8.9, "upper_mark_eV": -2.6}, "In 5p": {"electrons_per_atom": 2.3, "centre_eV": -3.24, "lower_mark_eV": -7.1, "upper_mark_eV": -0.7}}, "states_at_the_fermi_level_per_eV_per_atom": 0.39, "mean_states_per_eV_per_atom_in_ranges_from_the_fermi_level": {"−1.5 to 0 eV": 1.01, "−0.3 to 0 eV": 0.43, "0 to 0.3 eV": 0.56, "0 to 1.5 eV": 0.49}, "shares_at_the_fermi_level_percent": {"Ni 3d": 32, "In 5p": 30, "La 5d": 24, "In 5s": 5, "La 4f": 2, "the rest": 7}, "states_at_the_fermi_level_per_eV_per_atom_of_its_element": {"La 5d": 0.57, "La 4f": 0.056, "Ni 3d": 0.38, "In 5s": 0.037, "In 5p": 0.23}}, "ground_state": {"method": "r²SCAN", "program": "our DFT code", "energy_above_hull_meV_per_atom": 49, "magnetic_order": "none"}, "notes_on_the_results": {"notes": ["Within 1.5 eV of the Fermi level the density of states, per eV and atom and averaged over about 0.1 eV, is highest (3.58) at the lower end of that range. Within 1.5 eV of the Fermi level it is lowest (0.36) at +1.10 eV."]}, "run_times": {"this_property": ["Our DFT code, r²SCAN single point with density of states (18 atoms, 200 k-points, 960-point k-mesh for the density of states): 65 s on 16 vCPUs (Intel Xeon)."]}}